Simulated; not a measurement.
{"formula": "Y3Sc2Sn3", "space_group": "P6_3/mcm", "property": "Bader charges", "method": {"name": "r²SCAN, with Bader's analysis of the density", "program": "our DFT code", "known_error": "In our tests on over 100 crystals, our DFT code's and VASP's mean charges of an element differed by 0.01 e in the median, and by about 0.3 e at most, in perchlorates, where our DFT code's match a calculation with all the electrons."}, "notes": ["A Bader charge is not an oxidation state: in a salt it's usually smaller, and in an alloy it also counts how the atoms share the space.", "Our own script averages the atoms' charges, and gives any maximum of the density on a bond between two like atoms of a non-metal or metalloid to those atoms.", "Electrons between the atoms, as in an electride, count as an atom's unless the density has a maximum there.", "The values leave out spin–orbit coupling."], "caution": "Some of these results are doubtful; see the notes after them.", "structure": {"cell": {"a": 8.784, "c": 6.296}, "sites": [["Y", "6g", 0.2413, 0, 0.25], ["Sc", "4d", "1/3", "2/3", 0], ["Sn", "6g", 0.6007, 0, 0.25]], "relaxed_in": "r²SCAN", "starting_structure": "a guess, made by putting other elements into another crystal's structure, and relaxing or resizing it with learned potentials"}, "values": {"mean_charges_e": {"Y": null, "Sc": 1.39, "Sn": -2.2}, "mean_basin_volumes_Å3": {"Y": 19.8, "Sc": 13.6, "Sn": 40.0}, "electrons_outside_the_atoms_per_formula_unit": null}, "ground_state": {"method": "r²SCAN", "program": "our DFT code", "energy_above_hull_meV_per_atom": 0, "magnetic_order": "ferromagnetic", "kind_of_order_is_decided_in_this_method": false}, "notes_on_the_results": {"notes": ["The density has maxima away from the nuclei, whose 0.33 electrons per formula unit belong to no atom.", "Some are so faint that a small change of the density could remove them. Y has +1.38 e with them and about +1.27 without, so its charge is not settled.", "The remaining notes are on the crystal's structure and ground state.", "The magnetic order is undecided, since the lowest states are too close to rank with confidence. DFT often gives a metal weak moments that the real one lacks, so this one's may not be real."]}, "run_times": {"this_property": ["Our DFT code, r²SCAN single point with Bader charges (16 atoms, 288 k-points, spin-polarised): 55 s on 16 vCPUs (AMD EPYC)."]}}